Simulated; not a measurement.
{"material": "Cmc2₁ Si₂N₂O(110) on Pmc2₁ AlGaN₂(010) [wurtzite (10-10)]", "family": "junctions of semiconductors and insulators", "design": {"substrate": "AlGaN2", "film": "Si2N2O", "fit": 1}, "method": "One abrupt interface between two stoichiometric slabs in vacuum, at 0 K, with the film strained to the substrate. Indices are on the axes of each space group's standard setting. Each crystal was relaxed beforehand in r²SCAN+rVV10 in VASP. The learned potential PET-MAD ranked its faces and endings, and with D3 chose the arrangement, and but for magnetic metals and some other magnets set the film's thinning and inner displacements and each slab's far face, which DFT holds as they are. r²SCAN+rVV10 in our DFT code (PAW, 480 eV, dipole correction) relaxed up to 6 Å on each side of the interface, and the same atoms of each slab alone, for up to three pairs of endings. The values are those of the pair with the highest work of separation less the cost of its two cuts, which is the potential's less what the bare slabs gain in DFT. Band edges are those of the unstrained bulk crystals in HSE06, plus any spin–orbit shift from r²SCAN in VASP, lined up by the atoms' potentials in each slab's middle, and followed to the interface along any field there.", "check_against_measurements": {"summary": "The valence offsets were compared with published measurements on 103 pairs, whatever face was measured, and the conduction offsets on 40, many of them derived from measured gaps. They were 0.91 and 0.93 eV off (root mean square). Half of the valence offsets were within 0.38 eV, but 19 missed by over 1 eV, and the worst by 3.9 eV. Sorted afterwards, those with a face that is said to be made neutral by a partly filled plane, or with a warning of a field, did no better than predicting no change, and those with a gap of over 6 eV were about 1.2 eV off. The work and the dipole are unchecked. About a fifth of the library was added after this comparison: most of its magnets, ordered alloys and semimetals, every crystal of over 24 atoms, and those with Pr, Nd or a noble gas.", "properties": {"valence offset": {"bar": "missed, with a mean error in a change of 0.92 eV, against a bar of 0.35 and 1.76 for predicting no change", "least_change_taken_as_resolved": "0.95 eV"}, "conduction offset": {"bar": "missed, with a mean error in a change of 0.70 eV, against a bar of 0.35 and 1.42 for predicting no change", "least_change_taken_as_resolved": "0.95 eV"}}}, "warnings": ["Under this face, AlGaN₂'s ordered cell has planes with unlike shares of Ga and Al, where a random alloy's are alike. So its bare levels and the values belong to this ordering and ending, and needn't be the alloy's.", "AlGaN₂ is a small ordered cell, which stands for a crystal whose mixed atoms are usually disordered. Its gap and band edges may differ from a random one's by a few tenths of an eV.", "Nothing tests how far the two crystals would react in time, or whether this interface could be grown. Other faces, endings or oxygen contents can give very different values."], "substrate": {"formula": "AlGaN2", "space_group": "Pmc2_1", "lattice_lengths_A": [3.141, 5.435, 5.088], "face": "(010)", "cells_in_the_ending": 1, "outer_planes_before_relaxing": "GaN, AlN at 0.9 Å, AlN at 2.7 Å", "on_the_relaxed_bare_face": "each element's outermost atom lies at a depth of 0.0 Å for N, 0.2 Å for Ga and 0.8 Å for Al", "hse06_gap_eV": 4.39, "r2scan_rvv10_gap_without_spin_orbit_coupling_eV": 3.55, "spin_orbit_coupling_included": true, "bare_ionisation_energy_eV": 6.84, "bare_electron_affinity_eV": 2.45}, "film": {"formula": "Si2N2O", "space_group": "Cmc2_1", "lattice_lengths_A": [8.874, 5.489, 4.849], "face": "(110)", "cells_in_the_ending": 1, "outer_planes_before_relaxing": "SiN, O at 0.6 Å, N at 1.2 Å, Si₂ at 1.6 Å", "on_the_relaxed_bare_face": "each element's outermost atom lies at a depth of 0.0 Å for N, 0.4 Å for Si and 0.5 Å for O", "note": "The lattice lengths are the unstrained crystal's, and the bare levels the strained film's.", "hse06_gap_eV": 6.65, "r2scan_rvv10_gap_without_spin_orbit_coupling_eV": 5.54, "spin_orbit_coupling_included": false, "bare_ionisation_energy_eV": 7.65, "bare_electron_affinity_eV": 1.0}, "fit": "2 cells of Si₂N₂O(110) on 3 of AlGaN₂(010), with [1-10] along [001], in 47.9 Å² and 176 atoms; the film is strained by −2.5% and −2.8% in the plane and +1.5% along its normal", "values": {"valence_offset_eV": -0.22, "conduction_offset_eV": 2.04, "work_of_separation_J_per_m2": 1.74, "shortest_distance_across_A": 1.77, "interface_dipole_eV": 0.6, "alignment": "straddling (type I), with the lower conduction edge in AlGaN₂ and the higher valence edge in AlGaN₂"}, "standard_errors": {}, "definitions": {"valence_offset_eV": "The film's valence edge less the substrate's.", "conduction_offset_eV": "The film's conduction edge less the substrate's.", "work_of_separation_J_per_m2": "The energy to part the interface into two relaxed slabs, with the film still strained.", "shortest_distance_across_A": "The shortest distance between an atom of the substrate and one of the film.", "interface_dipole_eV": "How far joining raises the film's levels against the substrate's, from where a common vacuum level puts them."}, "search": ["the learned potential PET-MAD, with D3's dispersion, relaxed 32 placings, and has a work of separation of 1.73 J/m² for this one", "AlGaN₂ ends, before relaxing and in one cell of its face, in GaN, AlN at 0.9 Å, AlN at 2.7 Å", "Si₂N₂O ends, before relaxing and in one cell of its face, in SiN, O at 0.6 Å, N at 1.2 Å, Si₂ at 1.6 Å", "AlGaN₂'s indices are on its ordered cell's axes, and its (010) is the (10-10) face of its parent wurtzite"], "other_endings": [], "bonding": "shortest distance across 1.77 Å (Si–N, the film's atom first); contacts within 1.17 times their covalent radii and 0.7 Å of both atoms' shortest: Si–N 4.2 per nm² at 1.77–1.83 Å, N–Ga 2.1 per nm² at 2.05 Å, N–Al 2.1 per nm² at 2.07 Å", "structure": {"cell_A": [[0.0, 5.088, 0.0], [-9.424, 0.0, 0.0], [0.0, 0.0, 51.84]], "symbols": "Ga N Al N N Al N Ga Ga N Al N N Al N Ga Ga N Al N N Al N Ga Ga N Al N N Al N Ga Ga N Al N N Al N Ga Ga N Al N N Al N Ga Ga N Al N N Al N Ga Ga N Al N N Al N Ga Ga N Al N N Al N Ga Ga N Al N N Al N Ga Ga N Al N N Al N Ga Ga N Al N N Al N Ga N Si O N Si Si N O Si N N Si O N Si Si N O Si N N Si O N Si Si N O Si N N Si O N Si Si N O Si N N Si O N Si Si N O Si N N Si O N Si Si N O Si N N Si O N Si Si N O Si N N Si O N Si Si N O Si N", "substrate_atoms": 96, "positions_from_the_learned_potential_A": [[-6.28, 0.17, 6.73], [-6.28, 1.96, 6.51], [-4.71, 2.53, 7.28], [-4.71, 4.42, 7.38], [-4.71, 1.89, 9.12], [-4.71, 0.01, 9.2], [-6.28, 4.5, 10.03], [-6.28, 2.53, 10.04], [-6.28, 0.0, 11.88], [-6.28, 1.96, 11.91], [-4.71, 2.54, 12.79], [-4.71, 4.43, 12.82], [-4.71, 1.89, 14.55], [-4.71, 0.0, 14.59], [-6.28, 4.51, 15.46], [-6.28, 2.55, 15.49], [-6.28, 0.0, 17.32], [-6.28, 1.96, 17.35], [-4.71, 2.54, 18.22], [-4.71, 4.43, 18.26], [-4.71, 1.89, 19.99], [-4.71, 0.0, 20.02], [-6.28, 4.51, 20.89], [-6.28, 2.55, 20.92], [-6.27, 5.07, 22.7], [-6.28, 1.93, 22.77], [-4.74, 2.53, 23.63], [-4.69, 4.41, 23.59], [-4.73, 1.78, 25.43], [-4.83, 4.98, 25.35], [-6.31, 4.15, 25.97], [-6.35, 2.33, 26.39], [-3.14, 0.17, 6.73], [-3.14, 1.96, 6.51], [-1.57, 2.53, 7.28], [-1.57, 4.42, 7.38], [-1.57, 1.89, 9.12], [-1.57, 0.01, 9.2], [-3.14, 4.5, 10.03], [-3.14, 2.53, 10.04], [-3.14, 0.0, 11.88], [-3.14, 1.96, 11.91], [-1.57, 2.54, 12.79], [-1.57, 4.43, 12.82], [-1.57, 1.89, 14.55], [-1.57, 0.0, 14.59], [-3.14, 4.51, 15.46], [-3.14, 2.55, 15.49], [-3.14, 0.0, 17.32], [-3.14, 1.96, 17.35], [-1.57, 2.54, 18.22], [-1.57, 4.43, 18.26], [-1.57, 1.89, 19.99], [-1.57, 0.0, 20.02], [-3.14, 4.51, 20.89], [-3.14, 2.55, 20.92], [-3.08, 0.0, 22.79], [-3.12, 1.97, 22.82], [-1.57, 2.6, 23.67], [-1.54, 4.49, 23.89], [-1.56, 2.0, 25.56], [-1.53, 0.14, 25.94], [-3.31, 4.53, 26.27], [-3.24, 2.64, 26.15], [-0.0, 0.17, 6.73], [-9.42, 1.96, 6.51], [-7.85, 2.53, 7.28], [-7.85, 4.42, 7.38], [-7.85, 1.89, 9.12], [-7.85, 0.01, 9.2], [-0.0, 4.5, 10.03], [-0.0, 2.53, 10.04], [0.0, 0.0, 11.88], [0.0, 1.96, 11.91], [-7.85, 2.54, 12.79], [-7.85, 4.43, 12.82], [-7.85, 1.89, 14.55], [-7.85, 0.0, 14.59], [0.0, 4.51, 15.46], [0.0, 2.55, 15.49], [0.0, 0.0, 17.32], [0.0, 1.96, 17.35], [-7.85, 2.54, 18.22], [-7.85, 4.43, 18.26], [-7.85, 1.89, 19.99], [-7.85, 0.0, 20.02], [0.0, 4.51, 20.89], [0.0, 2.55, 20.92], [-0.06, 0.01, 22.76], [-0.03, 1.97, 22.79], [-7.85, 2.54, 23.58], [-7.88, 4.41, 23.55], [-7.91, 1.81, 25.33], [-7.74, 5.01, 25.26], [-9.16, 4.62, 26.42], [-9.33, 2.74, 26.12], [-4.12, 1.34, 45.33], [-5.63, 1.69, 44.94], [-6.24, 3.15, 44.84], [-6.52, 0.57, 44.09], [-8.21, 0.75, 43.89], [-5.82, 4.18, 43.62], [-4.16, 4.33, 43.36], [-3.76, 1.75, 42.61], [-8.18, 3.28, 42.18], [-6.51, 3.64, 42.14], [-4.16, 3.55, 40.63], [-5.82, 3.89, 40.59], [-6.12, 0.3, 40.08], [-6.52, 2.83, 39.44], [-8.18, 3.04, 39.14], [-5.82, 1.37, 38.9], [-4.17, 1.58, 38.6], [-3.76, 4.11, 37.96], [-8.18, 0.52, 37.45], [-6.52, 0.88, 37.41], [-4.16, 0.72, 35.9], [-5.82, 1.07, 35.85], [-6.12, 2.58, 35.34], [-6.52, 0.02, 34.7], [-8.18, 0.22, 34.4], [-5.82, 3.65, 34.16], [-4.17, 3.85, 33.86], [-3.76, 1.29, 33.23], [-8.18, 2.8, 32.71], [-6.53, 3.21, 32.66], [-4.17, 2.96, 31.16], [-5.83, 3.32, 31.1], [-6.17, 4.69, 30.33], [-6.53, 2.15, 30.13], [-8.13, 2.45, 29.7], [-5.9, 0.82, 29.28], [-4.21, 0.91, 29.02], [-3.85, 3.39, 28.46], [-8.23, 0.02, 27.91], [-6.74, 0.91, 27.8], [-8.83, 1.34, 45.33], [-0.92, 1.69, 44.94], [-1.53, 3.15, 44.84], [-1.81, 0.57, 44.09], [-3.49, 0.75, 43.89], [-1.11, 4.18, 43.62], [-8.87, 4.33, 43.36], [-8.47, 1.75, 42.61], [-3.47, 3.28, 42.18], [-1.8, 3.64, 42.14], [-8.87, 3.55, 40.63], [-1.11, 3.89, 40.59], [-1.41, 0.3, 40.08], [-1.81, 2.83, 39.44], [-3.47, 3.04, 39.14], [-1.11, 1.37, 38.9], [-8.88, 1.58, 38.6], [-8.48, 4.11, 37.96], [-3.47, 0.52, 37.45], [-1.81, 0.88, 37.41], [-8.87, 0.72, 35.9], [-1.11, 1.07, 35.85], [-1.41, 2.58, 35.34], [-1.81, 0.02, 34.7], [-3.47, 0.22, 34.4], [-1.11, 3.65, 34.16], [-8.88, 3.85, 33.86], [-8.48, 1.29, 33.23], [-3.47, 2.79, 32.71], [-1.81, 3.14, 32.68], [-8.89, 2.97, 31.15], [-1.12, 3.35, 31.12], [-1.38, 4.88, 30.68], [-1.85, 2.29, 29.99], [-3.51, 2.35, 29.69], [-1.14, 0.83, 29.44], [-8.95, 1.1, 29.06], [-8.19, 3.62, 28.57], [-3.35, 4.89, 28.0], [-1.79, 0.31, 28.0]], "relaxed_positions_A": [[-6.28, 0.17, 6.73], [-6.28, 1.96, 6.51], [-4.71, 2.53, 7.28], [-4.71, 4.42, 7.38], [-4.71, 1.89, 9.12], [-4.71, 0.01, 9.2], [-6.28, 4.5, 10.03], [-6.28, 2.53, 10.04], [-6.28, 0.0, 11.88], [-6.28, 1.96, 11.91], [-4.71, 2.54, 12.79], [-4.71, 4.43, 12.82], [-4.71, 1.89, 14.55], [-4.71, 0.0, 14.59], [-6.28, 4.51, 15.46], [-6.28, 2.55, 15.49], [-6.28, 0.0, 17.32], [-6.28, 1.96, 17.35], [-4.71, 2.54, 18.22], [-4.71, 4.43, 18.26], [-4.71, 1.89, 19.99], [-4.71, 0.0, 20.02], [-6.28, 4.51, 20.89], [-6.28, 2.55, 20.92], [-6.27, 5.07, 22.71], [-6.28, 1.93, 22.77], [-4.73, 2.53, 23.64], [-4.68, 4.41, 23.59], [-4.72, 1.77, 25.43], [-4.83, 4.97, 25.36], [-6.3, 4.14, 25.96], [-6.35, 2.32, 26.39], [-3.14, 0.17, 6.73], [-3.14, 1.96, 6.51], [-1.57, 2.53, 7.28], [-1.57, 4.42, 7.38], [-1.57, 1.89, 9.12], [-1.57, 0.01, 9.2], [-3.14, 4.5, 10.03], [-3.14, 2.53, 10.04], [-3.14, 0.0, 11.88], [-3.14, 1.96, 11.91], [-1.57, 2.54, 12.79], [-1.57, 4.43, 12.82], [-1.57, 1.89, 14.55], [-1.57, 0.0, 14.59], [-3.14, 4.51, 15.46], [-3.14, 2.55, 15.49], [-3.14, 0.0, 17.32], [-3.14, 1.96, 17.35], [-1.57, 2.54, 18.22], [-1.57, 4.43, 18.26], [-1.57, 1.89, 19.99], [-1.57, 0.0, 20.02], [-3.14, 4.51, 20.89], [-3.14, 2.55, 20.92], [-3.08, -0.0, 22.8], [-3.12, 1.97, 22.82], [-1.57, 2.6, 23.69], [-1.54, 4.48, 23.88], [-1.55, 2.0, 25.58], [-1.52, 0.14, 25.98], [-3.31, 4.52, 26.28], [-3.25, 2.63, 26.2], [-0.0, 0.17, 6.73], [-9.42, 1.96, 6.51], [-7.85, 2.53, 7.28], [-7.85, 4.42, 7.38], [-7.85, 1.89, 9.12], [-7.85, 0.01, 9.2], [-0.0, 4.5, 10.03], [-0.0, 2.53, 10.04], [0.0, 0.0, 11.88], [0.0, 1.96, 11.91], [-7.85, 2.54, 12.79], [-7.85, 4.43, 12.82], [-7.85, 1.89, 14.55], [-7.85, 0.0, 14.59], [0.0, 4.51, 15.46], [0.0, 2.55, 15.49], [0.0, 0.0, 17.32], [0.0, 1.96, 17.35], [-7.85, 2.54, 18.22], [-7.85, 4.43, 18.26], [-7.85, 1.89, 19.99], [-7.85, 0.0, 20.02], [0.0, 4.51, 20.89], [0.0, 2.55, 20.92], [-0.06, 0.01, 22.77], [-0.03, 1.97, 22.78], [-7.85, 2.54, 23.59], [-7.88, 4.41, 23.54], [-7.92, 1.81, 25.34], [-7.74, 5.0, 25.27], [-9.16, 4.62, 26.43], [-9.32, 2.73, 26.18], [-4.13, 1.32, 45.35], [-5.64, 1.68, 44.96], [-6.25, 3.14, 44.86], [-6.53, 0.56, 44.11], [-8.22, 0.74, 43.92], [-5.83, 4.17, 43.64], [-4.17, 4.32, 43.38], [-3.77, 1.74, 42.63], [-8.19, 3.27, 42.2], [-6.52, 3.63, 42.16], [-4.17, 3.54, 40.65], [-5.83, 3.88, 40.61], [-6.13, 0.29, 40.1], [-6.53, 2.82, 39.46], [-8.19, 3.02, 39.16], [-5.83, 1.36, 38.93], [-4.18, 1.56, 38.63], [-3.77, 4.1, 37.99], [-8.19, 0.51, 37.47], [-6.53, 0.87, 37.43], [-4.17, 0.71, 35.92], [-5.83, 1.06, 35.88], [-6.13, 2.56, 35.36], [-6.53, 0.01, 34.72], [-8.19, 0.21, 34.42], [-5.83, 3.64, 34.19], [-4.18, 3.84, 33.89], [-3.77, 1.28, 33.25], [-8.19, 2.78, 32.73], [-6.54, 3.2, 32.69], [-4.17, 2.96, 31.17], [-5.84, 3.32, 31.12], [-6.18, 4.7, 30.36], [-6.53, 2.16, 30.14], [-8.14, 2.46, 29.71], [-5.91, 0.82, 29.3], [-4.22, 0.9, 29.04], [-3.85, 3.36, 28.46], [-8.23, 0.02, 27.92], [-6.74, 0.9, 27.81], [-8.84, 1.32, 45.35], [-0.93, 1.68, 44.96], [-1.54, 3.14, 44.86], [-1.82, 0.56, 44.11], [-3.5, 0.74, 43.92], [-1.12, 4.17, 43.64], [-8.88, 4.32, 43.38], [-8.49, 1.74, 42.63], [-3.48, 3.27, 42.2], [-1.81, 3.63, 42.16], [-8.88, 3.54, 40.65], [-1.12, 3.88, 40.61], [-1.42, 0.29, 40.1], [-1.82, 2.82, 39.46], [-3.48, 3.02, 39.16], [-1.12, 1.36, 38.93], [-8.89, 1.56, 38.63], [-8.49, 4.1, 37.99], [-3.48, 0.51, 37.47], [-1.82, 0.87, 37.43], [-8.88, 0.71, 35.92], [-1.12, 1.06, 35.88], [-1.42, 2.56, 35.36], [-1.82, 0.01, 34.72], [-3.48, 0.21, 34.42], [-1.12, 3.64, 34.19], [-8.89, 3.84, 33.89], [-8.49, 1.28, 33.25], [-3.48, 2.78, 32.74], [-1.82, 3.13, 32.7], [-8.9, 2.96, 31.17], [-1.13, 3.34, 31.14], [-1.38, 4.88, 30.7], [-1.86, 2.29, 29.99], [-3.52, 2.34, 29.71], [-1.15, 0.82, 29.46], [-8.96, 1.1, 29.06], [-8.21, 3.61, 28.57], [-3.36, 4.88, 28.01], [-1.79, 0.29, 28.02]], "largest_force_eV_per_A": 0.045}, "run_times": ["structure search with the learned potential PET-MAD and D3 (176 atoms): 433 s on 16 vCPUs (AMD EPYC).", "r²SCAN+rVV10 potentials and edges of a bulk crystal in our DFT code, 2 runs (8 to 10 atoms): 5 to 12 s each on 16 vCPUs (AMD EPYC).", "HSE06 band edges of a bulk crystal in our DFT code, 2 runs (8 to 10 atoms): 7 s each on 16 vCPUs (AMD EPYC).", "r²SCAN+rVV10 relaxation of a slab in our DFT code, 3 runs (80 to 176 atoms): 63 to 462 s each on 16 vCPUs (Intel Xeon).", "r²SCAN+rVV10 single point of a slab in our DFT code, 3 runs (80 to 176 atoms): 42 to 141 s each on 16 vCPUs (Intel Xeon)."]}